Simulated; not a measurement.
{"formula": "SbSiSe3", "space_group": "R-3", "property": "Bader charges", "method": {"name": "r²SCAN+rVV10, with Bader's analysis of the density", "program": "our DFT code", "known_error": "In our tests on over 100 crystals, our DFT code's and VASP's mean charges of an element differed by 0.01 e in the median, and by about 0.3 e at most, in perchlorates, where our DFT code's match a calculation with all the electrons."}, "notes": ["A Bader charge is not an oxidation state: in a salt it's usually smaller, and in an alloy it also counts how the atoms share the space.", "Our own script averages the atoms' charges, and gives any maximum of the density on a bond between two like atoms of a non-metal or metalloid to those atoms.", "The values leave out spin–orbit coupling.", "The remaining notes are on the crystal's structure and ground state.", "Without spin–orbit coupling, a narrow gap in r²SCAN+rVV10 of a compound of Sb, Te, Hg or Tl can be too wide as well as too narrow."], "structure": {"cell": {"a": 6.701, "c": 20.375}, "sites": [["Sb", "6c", 0, 0, 0.1663], ["Si", "6c", 0, 0, 0.4439], ["Se", "18f", 0.0004, 0.3259, 0.5902]], "relaxed_in": "r²SCAN+rVV10", "starting_structure": "a guess, made by putting other elements into a known structure and scaling its cell"}, "values": {"mean_charges_e": {"Sb": 1.0, "Si": 1.63, "Se": -0.88}, "mean_basin_volumes_Å3": {"Sb": 22.6, "Si": 10.8, "Se": 32.9}}, "ground_state": {"method": "r²SCAN+rVV10", "program": "our DFT code", "energy_above_hull_meV_per_atom": 24, "magnetic_order": "none"}, "run_times": {"this_property": ["Our DFT code, r²SCAN+rVV10 single point with Bader charges (10 atoms, 196 k-points): 34 s on 4 vCPUs (AMD EPYC)."]}}